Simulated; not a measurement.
{"formula": "K3MoN3", "space_group": "Cmcm", "property": "band gap", "method": {"name": "HSE06, without phonons or spin–orbit coupling, but for the values that name the coupling", "program": "dft", "known_error": "In our tests on 150 semiconductors to which it gave 1 to 4 eV, HSE06 missed the measured gap by 0.3 eV on average, and was up to about 1 eV too narrow in ionic ones."}, "notes": ["HSE06's band edges were sought on its k-mesh, at points where the ground state's bands lie at or near their edges, and where its own levels pointed to a narrower gap. So a place that symmetry doesn't fix is usually taken from those bands, and is only rough.", "Coordinates of k are in the reciprocal axes of the conventional cell."], "structure": {"cell": {"a": 12.079, "b": 7.074, "c": 6.46}, "sites": [["K", "4c", 0, 0.3587, 0.25], ["K", "8e", 0.2346, 0, 0], ["Mo", "4c", 0, 0.8473, 0.25], ["N", "4a", 0, 0, 0], ["N", "8g", 0.1228, 0.7014, 0.25]], "relaxed_in": "r²SCAN", "starting_structure": "a guess, made by putting other elements into another crystal's structure, and relaxing or resizing it with learned potentials"}, "values": {"band_gap_eV": 2.18, "gap_type": "indirect, but nearly direct", "valence_top_at": "near k = (0, 0.57, 0)", "conduction_bottom_at": "Γ", "least_direct_gap_eV": 2.2, "least_direct_gap_at": "Γ", "band_gap_with_spin_orbit_eV": 2.18}, "ground_state": {"method": "r²SCAN", "program": "dft", "energy_above_hull_meV_per_atom": 0, "band_gap_eV": 1.6, "magnetic_order": "none"}, "notes_on_the_results": {"notes": ["Spin–orbit coupling doesn't change the gap in r²SCAN on this structure, and so is taken not to change HSE06's."]}, "run_times": {"this_property": ["HSE06 single point with band energies (14 atoms, 36 k-points, bands at 5 k-points): 13 s on 16 vCPUs (Intel Xeon).", "r²SCAN+SOC single point with band energies (14 atoms, 36 k-points, with a search for the band edges over many further k-points): 10 s on 16 vCPUs (Intel Xeon).", "Together these used 6.1 vCPU-minutes.", "Of these, the runs added for a study of the band edges with spin–orbit coupling (methods run: r²SCAN+SOC) used 2.7 vCPU-minutes.", "A calculation may also rest on runs that weren't added for it."]}}